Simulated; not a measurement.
{"formula": "PtTi4S8", "space_group": "C2/m", "property": "Bader charges", "method": {"name": "r²SCAN, with Bader's analysis of the density", "program": "our DFT code", "known_error": "In our tests on over 100 crystals, our DFT code's and VASP's mean charges of an element differed by 0.01 e in the median, and by about 0.3 e at most, in perchlorates, where our DFT code's match a calculation with all the electrons."}, "notes": ["Sites are numbered by element in the order of the structure's list, and are given only where an element's atoms differ by 0.05 e or more.", "A Bader charge is not an oxidation state: in a salt it's usually smaller, and in an alloy it also counts how the atoms share the space.", "Our own script averages the atoms' charges, and gives any maximum of the density on a bond between two like atoms of a non-metal or metalloid to those atoms.", "Electrons between the atoms, as in an electride, count as an atom's unless the density has a maximum there.", "The values leave out spin–orbit coupling."], "values": {"mean_charges_e": {"Pt": 0.35, "Ti": 1.78, "S": -0.93}, "charges_of_unlike_sites_e": {"S1": -0.92, "S2": -0.97, "S3": -0.92}, "mean_basin_volumes_Å3": {"Pt": 17.0, "Ti": 8.9, "S": 23.0}}, "structure": {"cell": {"a": 11.62, "b": 6.881, "c": 8.194, "beta": 133.85}, "sites": [["Pt", "2a", 0, 0, 0], ["Ti", "4h", 0, 0.2598, 0.5], ["Ti", "4i", 0.2606, 0, 0.0036], ["S", "4i", 0.0308, 0, 0.3284], ["S", "4i", 0.4592, 0, 0.6686], ["S", "8j", 0.212, 0.2477, 0.1713]], "relaxed_in": "r²SCAN", "starting_structure": "a guess, made by putting other elements into another crystal's structure, and relaxing or resizing it with learned potentials"}, "ground_state": {"method": "r²SCAN", "program": "our DFT code", "energy_above_hull_meV_per_atom": 37, "magnetic_order": "none"}, "run_times": {"this_property": ["Our DFT code, r²SCAN single point with Bader charges (13 atoms, 360 k-points): 19 s on 16 vCPUs (AMD EPYC)."]}}